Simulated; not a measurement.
{"material": "amorphous Ga₁₃Ge₁₁Te₇₆", "family": "chalcogenide glasses", "design": {"Ge": 11, "As": 0, "Sb": 0, "Si": 0, "Ga": 13, "chalcogens": {"Te": 100}}, "nominal_atomic_percent": {"Ga": 13, "Ge": 11, "Te": 76.0}, "method": "One small cell of this glass, which a learned potential quenched from the melt. r²SCAN-D3 in the DFT code relaxed the atoms without spin, in a cell whose volume the potential had set, and HSE06 was run on the result. A gap lies between a cell's highest filled and lowest empty levels at Γ. The gap without tail states leaves about four orbitals per hundred atoms out of each band. The formation energy is from the elements' crystals, with no correction. The quench is many orders of magnitude faster than any real melt's, and the glass has no hydrogen or pores, so a deposited film may be denser or lighter. This composition may crystallise or unmix when it is really melted. In tests r²SCAN-D3 lowered the potential's resting cells by 20 to 75 meV/atom, so the potential's structures are approximate.", "check_against_measurements": "None of these values has been checked against measurements.", "atoms_in_the_cell": {"Ga": 10, "Ge": 9, "Te": 60}, "shows_crystalline_order": false, "formation_energy_ev_per_atom": -0.044, "r2scan_gap_ev": 0.235, "r2scan_gap_without_tail_states_ev": 0.847, "hse06_gap_ev": 0.393, "hse06_gap_without_tail_states_ev": 1.193, "relaxation": {"converged": true, "steps": 22, "energy_change_ev": -3.044, "largest_force_left_ev_per_angstrom": 0.044}, "structure_from_the_learned_potential": {"cubic_cell_side_angstrom": 14.051, "positions_angstrom": {"Ga": [[6.086, 12.334, 0.155], [10.127, 4.512, 6.764], [1.619, 3.889, 8.949], [9.225, 5.034, 1.638], [7.843, 11.583, 3.551], [12.136, 3.242, 9.762], [11.192, 8.175, 0.854], [13.245, 0.843, 2.494], [11.055, 9.19, 11.136], [5.202, 1.432, 9.186]], "Ge": [[8.32, 1.051, 2.347], [3.427, 4.752, 12.336], [2.028, 7.115, 6.582], [13.016, 12.431, 10.486], [13.709, 10.667, 13.639], [10.074, 11.4, 8.896], [4.646, 8.683, 13.784], [9.275, 1.037, 8.595], [3.325, 7.323, 10.189]], "Te": [[1.788, 1.369, 2.593], [13.677, 9.704, 11.135], [6.871, 8.621, 12.307], [9.276, 7.478, 2.464], [7.943, 5.159, 13.384], [0.84, 13.029, 13.689], [5.699, 0.336, 1.905], [4.64, 7.208, 6.956], [10.782, 7.072, 12.575], [6.4, 9.531, 9.734], [3.76, 11.142, 0.013], [8.382, 9.715, 5.339], [12.487, 0.385, 0.015], [11.418, 10.778, 0.783], [12.023, 2.948, 3.537], [1.534, 13.271, 10.316], [7.871, 10.709, 1.102], [8.174, 12.825, 7.867], [3.492, 9.222, 3.697], [9.381, 1.269, 14.034], [12.325, 8.346, 6.789], [1.66, 2.878, 11.441], [1.954, 12.768, 4.094], [4.084, 2.221, 5.405], [10.38, 5.123, 9.281], [11.735, 4.266, 1.155], [1.472, 5.304, 4.783], [4.085, 3.58, 7.936], [5.006, 9.812, 6.004], [6.87, 2.663, 13.52], [13.357, 4.354, 11.833], [4.776, 13.353, 7.698], [1.364, 3.841, 1.24], [1.991, 13.233, 7.582], [13.259, 12.803, 4.095], [12.377, 12.123, 7.924], [3.682, 9.945, 9.907], [13.433, 7.152, 1.779], [0.895, 9.274, 5.699], [5.211, 5.341, 10.53], [11.088, 10.059, 4.875], [9.907, 11.538, 11.534], [6.657, 13.169, 11.793], [9.714, 13.391, 3.728], [0.969, 6.5, 8.968], [12.033, 5.8, 5.407], [10.444, 1.9, 6.438], [5.485, 12.599, 4.077], [4.113, 3.784, 0.584], [1.069, 9.299, 1.339], [2.487, 7.222, 12.793], [4.395, 0.763, 11.609], [9.789, 8.763, 8.793], [13.757, 2.637, 7.81], [4.113, 4.687, 4.165], [7.905, 3.562, 3.415], [7.493, 2.697, 9.428], [7.851, 5.288, 5.751], [5.276, 7.749, 2.127], [10.985, 1.021, 10.601]]}}, "structure_relaxed_by_dft": {"cubic_cell_side_angstrom": 14.051, "positions_angstrom": {"Ga": [[6.095, 12.245, 0.272], [10.225, 4.663, 6.599], [1.425, 3.898, 9.083], [9.366, 4.933, 1.418], [7.646, 11.654, 3.835], [11.9, 3.781, 9.87], [11.004, 8.291, 0.62], [13.529, 0.757, 2.657], [11.337, 9.375, 11.036], [5.188, 1.227, 9.112]], "Ge": [[8.538, 0.866, 2.491], [3.297, 5.079, 12.392], [1.673, 6.658, 6.235], [12.57, 13.327, 10.817], [13.722, 10.587, 13.766], [10.209, 11.668, 8.898], [4.72, 8.398, 13.703], [9.205, 1.276, 8.536], [3.64, 7.263, 9.27]], "Te": [[2.155, 1.04, 2.645], [13.938, 9.736, 11.285], [7.101, 8.4, 12.511], [9.268, 7.366, 2.324], [7.696, 4.773, 13.418], [1.071, 12.792, 14.042], [5.863, 0.376, 1.863], [4.486, 6.914, 6.753], [10.599, 7.211, 12.313], [6.721, 9.171, 9.801], [3.785, 10.815, 0.223], [7.942, 9.713, 5.604], [12.958, 0.453, 0.08], [11.28, 10.903, 0.63], [12.069, 2.799, 3.477], [1.917, 13.102, 10.629], [7.841, 10.74, 1.366], [8.276, 12.97, 7.759], [4.131, 9.693, 3.073], [9.569, 0.925, 0.079], [12.387, 8.489, 6.465], [1.335, 3.433, 11.666], [2.159, 12.555, 4.152], [2.913, 1.974, 5.647], [9.913, 5.289, 9.103], [11.871, 4.051, 1.003], [1.704, 5.332, 3.631], [3.759, 3.263, 8.032], [4.61, 9.614, 6.058], [7.262, 2.041, 13.188], [12.996, 5.223, 11.869], [4.985, 12.952, 7.915], [1.635, 3.731, 1.203], [2.157, 13.139, 7.731], [13.373, 12.736, 4.206], [12.506, 12.636, 8.155], [3.992, 9.742, 9.961], [13.07, 7.24, 1.901], [1.07, 9.23, 5.776], [5.068, 5.45, 10.535], [10.772, 10.157, 4.903], [10.252, 11.791, 11.549], [6.362, 12.847, 11.779], [9.776, 13.276, 4.053], [1.1, 6.602, 8.959], [12.403, 5.81, 5.483], [10.323, 2.027, 6.328], [5.633, 13.258, 4.431], [4.307, 3.96, 0.455], [0.687, 9.367, 1.833], [2.357, 7.418, 12.921], [4.105, 0.504, 11.573], [9.972, 9.054, 8.792], [13.476, 2.754, 8.054], [4.047, 4.133, 4.322], [7.887, 3.566, 3.177], [7.232, 2.807, 9.186], [7.918, 5.199, 5.416], [5.378, 7.388, 2.016], [10.725, 1.404, 10.753]]}}, "run_times": ["a learned potential's quench at 0.5 K/ps in LAMMPS, 4 melts to a run, 4 runs (400 atoms): 6,871 to 7,985 s each on 4 vCPUs (AMD EPYC).", "a learned potential's quench of 6 small cells in LAMMPS (79 atoms): 174 s on 4 vCPUs (AMD EPYC).", "r²SCAN-D3 relaxation, 6 runs (76 to 79 atoms): 223 to 558 s each on 16 vCPUs (AMD EPYC).", "r²SCAN-D3 single point, 6 runs (76 to 79 atoms): 10 to 18 s each on 16 vCPUs (AMD EPYC, Intel Xeon).", "HSE06 single point, 6 runs (76 to 79 atoms): 32 to 75 s each on 16 vCPUs (AMD EPYC, Intel Xeon)."]}